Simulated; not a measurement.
{"material": "P-62m TaN(11-20) on Fm-3m SnTe(100)", "family": "metals on semiconductors and insulators", "design": {"substrate": "SnTe", "film": "TaN", "fit": 1}, "method": "One abrupt interface between two stoichiometric slabs in vacuum, at 0 K, with the film strained to the substrate. Indices are on the axes of each space group's standard setting. Each crystal was relaxed beforehand in r²SCAN+rVV10 in VASP. The learned potential PET-MAD ranked its faces and endings, and with D3 chose the arrangement, and but for magnetic metals and some other magnets set the film's thinning and inner displacements and each slab's far face, which DFT holds as they are. r²SCAN+rVV10 in our DFT code (PAW, 480 eV, dipole correction) relaxed up to 6 Å on each side of the interface, and the same atoms of each slab alone, for up to three pairs of endings. The values are those of the pair with the highest work of separation less the cost of its two cuts, which is the potential's less what the bare slabs gain in DFT. That pair's bare film is then compared, by its shape, with a table, made once beforehand, of the substrates that this library's calculations relaxed for the same cut of its face. Here the most like of them lies clearly above the lowest in a cell that tiles this one, of those with no more paired anions. So the film is also started from that lowest slab, strained to fit, and relaxed and run in the same way as the search's. It ends 0.25 J/m² lower, so the work of separation, the film's bare levels and the dipole are that film's. Band edges are those of the unstrained bulk crystals in HSE06, plus any spin–orbit shift, lined up by the atoms' potentials in each slab's middle, and followed to the interface along any field there. The spin–orbit shifts of SnTe are HSE06's own, on that build. They're how far the whole zone's edges move, against the mean potential, when the coupling is turned on.", "check_against_measurements": {"summary": "The barriers were compared with published measurements on 249 pairs, whatever face was measured and with a pair's two barriers related by its measured gap, and were 0.45 eV off for electrons and 0.53 for holes (root mean square), with the largest misses on wide gaps. Their differences between two substrates under one metal beat predicting none, though for electrons only narrowly without the gaps of over 5 eV, but those between two metals on one substrate didn't: they were 0.44 eV off against 0.38, though 70% of those measured at 0.2 eV or more had the right sign. The works were compared with those of 62 pairs, mostly from liquid drops on ceramics or glass and then raised by 28% (the median by which the solid metals' calculated surface energies exceed their liquids' measured surface tensions), and were 0.76 J/m² too high on average, most of all on nitrides, SiC and diamond, and their differences were worse than predicting none (1.04 against 0.54 J/m²). The dipole is unchecked. Where two metals' barriers were calculated to differ by 0.65 eV or more, the measured difference was typically a third of that, so a ranking of metals is the calculation's, and may not hold in real contacts. The 25 electron barriers that were calculated at 0.6 eV or less, with 1.5 eV or more for holes, were 0.5 eV too low on average. About a fifth of the library was added after this comparison: most of its magnets, ordered alloys and semimetals, every crystal of over 24 atoms, and those with Pr, Nd or a noble gas. Eleven electron barriers with those metals, seven of them Cr's, were then 0.77 eV off, or 0.43 without Cr on BN, which was 2.2 eV too low. Three more were stopped unfinished.", "properties": {"electron barrier": {"bar": "missed, with an error in a change of substrate of 0.63 eV, against a bar of 0.40 and 1.31 for predicting no change", "least_change_taken_as_resolved": "0.65 eV"}, "hole barrier": {"bar": "missed, with an error in a change of substrate of 0.80 eV, against a bar of 0.40 and 1.71 for predicting no change", "least_change_taken_as_resolved": "0.8 eV"}}, "failed": {"a barrier's change between two metals on one substrate": "an error of 0.44 eV, against a bar of 0.40 and 0.38 for predicting no change", "work of separation": "an error in a change of 1.04 J/m², against a bar of 0.45 and 0.54 for predicting no change"}}, "known_limit": "Against measurements of liquid metals on crystals with a gap, this method's works of separation did worse than predicting no change. They are those of ideal, clean faces, and can be many times the measured ones, above all on diamond, SiC and nitrides. Our DFT code often warns that a k-mesh, which is shifted off Γ, lacks the crystal's symmetry. For 107 bulk crystals with that warning, the HSE06 gaps were within 0.1 eV of VASP's. Its effect on the slabs is untested.", "warnings": ["Nothing tests how far the two crystals would react in time, or whether this interface could be grown. Other faces, endings or oxygen contents can give very different values."], "caution": "Some of these results are doubtful; see the notes after them.", "substrate": {"formula": "SnTe", "space_group": "Fm-3m", "lattice_lengths_A": [6.337, 6.337, 6.337], "face": "(100)", "cells_in_the_ending": 1, "outer_planes_before_relaxing": "SnTe, SnTe at 3.2 Å", "on_the_relaxed_bare_face": "each element's outermost atom lies at a depth of 0.0 Å for Te and 0.1 Å for Sn", "hse06_gap_eV": null, "r2scan_rvv10_gap_without_spin_orbit_coupling_eV": 0.06, "spin_orbit_coupling_included": true, "bare_ionisation_energy_eV": null, "bare_electron_affinity_eV": null}, "film": {"formula": "TaN", "space_group": "P-62m", "lattice_lengths_A": [5.193, 5.193, 2.905], "face": "(11-20)", "cells_in_the_ending": 1, "outer_planes_before_relaxing": "N₂, N at 0.5 Å, Ta₃ at 1.0 Å, N₂ at 2.6 Å", "on_the_relaxed_bare_face": "each element's outermost atom lies at a depth of 0.0 Å for N and 0.6 Å for Ta", "note": "The lattice lengths are the unstrained crystal's, and the bare levels the strained film's.", "bare_work_function_eV": 5.14}, "fit": "3 cells of TaN(11-20) on 4 of SnTe(100), with [1-100] along [011], in 80.3 Å² and 146 atoms; the film is strained by +2.8% and −0.4% in the plane and −0.5% along its normal", "values": {"electron_barrier_eV": null, "hole_barrier_eV": null, "work_of_separation_J_per_m2": null, "shortest_distance_across_A": 2.31, "interface_dipole_eV": 0.62}, "standard_errors": {"electron_barrier_eV": null, "hole_barrier_eV": null, "interface_dipole_eV": 0.4}, "definitions": {"electron_barrier_eV": "The substrate's conduction edge less the Fermi level.", "hole_barrier_eV": "The Fermi level less the substrate's valence edge.", "work_of_separation_J_per_m2": "The energy to part the interface into two relaxed slabs, with the film still strained.", "shortest_distance_across_A": "The shortest distance between an atom of the substrate and one of the film.", "interface_dipole_eV": "How far joining raises the film's levels against the substrate's, from where a common vacuum level puts them.", "standard_errors": "Rough allowances for tied endings, a field in a slab, charge in r²SCAN's bands or a semimetal's gap on the k-mesh. They aren't statistical, and leave out the method's own error."}, "search": ["SnTe ends, before relaxing and in one cell of its face, in SnTe, SnTe at 3.2 Å", "TaN ends, before relaxing and in one cell of its face, in N₂, N at 0.5 Å, Ta₃ at 1.0 Å, N₂ at 2.6 Å"], "other_endings": [], "bonding": "shortest distance across 2.31 Å (N–Sn, the film's atom first); contacts within 1.17 times their covalent radii and 0.7 Å of both atoms' shortest: N–Sn 5.0 per nm² at 2.31–2.35 Å, Ta–Te 1.2 per nm² at 3.55 Å", "structure": {"cell_A": [[8.962, 0.0, 0.0], [0.0, 8.962, 0.0], [0.0, 0.0, 46.08]], "symbols": "Sn Te Sn Te Sn Te Sn Te Sn Te Sn Te Sn Te Sn Te Sn Te Sn Te Sn Te Sn Te Sn Te Sn Te Sn Te Sn Te Sn Te Sn Te Sn Te Sn Te Sn Te Sn Te Sn Te Sn Te Sn Te Sn Te Sn Te Sn Te Ta Ta Ta N N N Ta Ta Ta N N N Ta Ta Ta N N N Ta Ta Ta N N N Ta Ta Ta N N N Ta Ta Ta N N N Ta Ta Ta N N N Ta Ta Ta N N N Ta Ta Ta N N N Ta Ta Ta N N N Ta Ta Ta N N N Ta Ta Ta N N N Ta Ta Ta N N N Ta Ta Ta N N N Ta Ta Ta N N N", "substrate_atoms": 56, "positions_from_the_learned_potential_A": [[8.96, 0.02, 6.72], [2.23, 2.23, 6.61], [2.23, 2.24, 9.64], [8.95, 8.95, 9.7], [0.0, 0.0, 12.94], [2.24, 2.24, 12.94], [2.24, 2.24, 16.1], [0.0, 0.0, 16.1], [0.0, 0.0, 19.27], [2.24, 2.24, 19.27], [2.27, 2.27, 22.46], [0.0, 0.01, 22.37], [0.09, 8.85, 25.74], [2.28, 2.15, 25.44], [8.96, 4.5, 6.72], [2.23, 6.71, 6.61], [2.23, 6.73, 9.64], [8.95, 4.47, 9.7], [0.0, 4.48, 12.94], [2.24, 6.72, 12.94], [2.24, 6.72, 16.1], [0.0, 4.48, 16.1], [0.0, 4.48, 19.27], [2.24, 6.72, 19.27], [2.27, 6.73, 22.5], [0.01, 4.49, 22.42], [0.12, 4.22, 25.93], [2.28, 6.77, 25.48], [4.48, 0.02, 6.72], [6.71, 2.23, 6.61], [6.71, 2.24, 9.64], [4.47, 8.95, 9.7], [4.48, 0.0, 12.94], [6.72, 2.24, 12.94], [6.72, 2.24, 16.1], [4.48, 0.0, 16.1], [4.48, 0.0, 19.27], [6.72, 2.24, 19.27], [6.75, 2.25, 22.57], [4.5, 0.01, 22.37], [4.48, 8.85, 25.74], [6.76, 2.17, 25.6], [4.48, 4.5, 6.72], [6.71, 6.71, 6.61], [6.71, 6.73, 9.64], [4.47, 4.47, 9.7], [4.48, 4.48, 12.94], [6.72, 6.72, 12.94], [6.72, 6.72, 16.1], [4.48, 4.48, 16.1], [4.48, 4.48, 19.27], [6.72, 6.72, 19.27], [6.75, 6.74, 22.62], [4.48, 4.49, 22.41], [4.46, 4.22, 25.94], [6.76, 6.77, 25.6], [2.3, 3.2, 39.47], [8.33, 1.72, 39.12], [5.39, 1.72, 38.99], [6.88, 3.21, 39.24], [0.73, 3.21, 38.28], [3.91, 3.21, 38.31], [6.77, 3.2, 36.84], [3.79, 1.72, 36.7], [0.82, 1.71, 36.68], [2.3, 3.21, 36.13], [5.07, 3.21, 35.73], [8.5, 3.21, 35.74], [2.3, 3.21, 34.14], [8.28, 1.72, 34.14], [5.29, 1.72, 34.14], [6.78, 3.21, 33.59], [0.55, 3.19, 33.12], [4.05, 3.23, 33.12], [6.78, 3.2, 31.5], [3.77, 1.72, 31.56], [0.83, 1.7, 31.56], [2.3, 3.21, 30.93], [4.95, 3.19, 30.6], [8.61, 3.18, 30.6], [2.3, 3.2, 28.9], [8.32, 1.72, 29.0], [5.25, 1.72, 29.0], [6.78, 3.22, 28.74], [0.48, 3.25, 28.06], [4.11, 3.26, 28.06], [2.3, 0.22, 39.47], [8.33, 7.69, 39.12], [5.39, 7.69, 38.99], [6.88, 0.23, 39.24], [0.73, 0.22, 38.28], [3.91, 0.22, 38.31], [6.77, 0.22, 36.84], [3.79, 7.69, 36.7], [0.82, 7.69, 36.68], [2.3, 0.22, 36.13], [5.07, 0.22, 35.73], [8.5, 0.22, 35.74], [2.3, 0.22, 34.14], [8.28, 7.69, 34.14], [5.29, 7.69, 34.14], [6.78, 0.22, 33.59], [0.55, 0.2, 33.12], [4.05, 0.24, 33.12], [6.78, 0.23, 31.49], [3.77, 7.7, 31.57], [0.83, 7.69, 31.57], [2.3, 0.22, 30.92], [4.96, 0.23, 30.57], [8.61, 0.22, 30.57], [2.3, 0.23, 28.88], [8.32, 7.67, 29.02], [5.24, 7.67, 29.02], [6.78, 0.22, 28.69], [0.49, 0.19, 28.0], [4.11, 0.19, 28.0], [2.3, 6.19, 39.47], [8.33, 4.7, 39.12], [5.39, 4.71, 38.99], [6.88, 6.2, 39.24], [0.73, 6.19, 38.28], [3.91, 6.2, 38.31], [6.77, 6.19, 36.84], [3.79, 4.7, 36.7], [0.82, 4.7, 36.68], [2.3, 6.19, 36.13], [5.07, 6.19, 35.73], [8.5, 6.19, 35.74], [2.3, 6.2, 34.14], [8.28, 4.7, 34.14], [5.29, 4.7, 34.14], [6.78, 6.19, 33.59], [0.55, 6.18, 33.12], [4.05, 6.21, 33.12], [6.78, 6.2, 31.51], [3.77, 4.71, 31.58], [0.83, 4.69, 31.58], [2.3, 6.2, 30.93], [4.96, 6.22, 30.63], [8.6, 6.21, 30.63], [2.3, 6.2, 28.9], [8.31, 4.72, 29.08], [5.25, 4.72, 29.08], [6.78, 6.19, 28.79], [0.48, 6.16, 28.12], [4.12, 6.16, 28.12]], "relaxed_positions_A": [[8.96, 0.02, 6.72], [2.23, 2.23, 6.61], [2.23, 2.24, 9.64], [8.95, 8.95, 9.7], [0.0, 0.0, 12.94], [2.24, 2.24, 12.94], [2.24, 2.24, 16.1], [0.0, 0.0, 16.1], [0.0, 0.0, 19.27], [2.24, 2.24, 19.27], [2.28, 2.27, 22.4], [0.02, 0.02, 22.37], [0.1, 8.83, 25.8], [2.29, 2.14, 25.41], [8.96, 4.5, 6.72], [2.23, 6.71, 6.61], [2.23, 6.73, 9.64], [8.95, 4.47, 9.7], [0.0, 4.48, 12.94], [2.24, 6.72, 12.94], [2.24, 6.72, 16.1], [0.0, 4.48, 16.1], [0.0, 4.48, 19.27], [2.24, 6.72, 19.27], [2.28, 6.71, 22.48], [0.02, 4.5, 22.43], [0.13, 4.2, 25.97], [2.29, 6.69, 25.49], [4.48, 0.02, 6.72], [6.71, 2.23, 6.61], [6.71, 2.24, 9.64], [4.47, 8.95, 9.7], [4.48, 0.0, 12.94], [6.72, 2.24, 12.94], [6.72, 2.24, 16.1], [4.48, 0.0, 16.1], [4.48, 0.0, 19.27], [6.72, 2.24, 19.27], [6.76, 2.24, 22.48], [4.49, 0.02, 22.37], [4.48, 8.83, 25.8], [6.77, 2.17, 25.44], [4.48, 4.5, 6.72], [6.71, 6.71, 6.61], [6.71, 6.73, 9.64], [4.47, 4.47, 9.7], [4.48, 4.48, 12.94], [6.72, 6.72, 12.94], [6.72, 6.72, 16.1], [4.48, 4.48, 16.1], [4.48, 4.48, 19.27], [6.72, 6.72, 19.27], [6.76, 6.76, 22.54], [4.49, 4.5, 22.43], [4.45, 4.19, 25.97], [6.77, 6.72, 25.46], [2.3, 3.2, 39.53], [8.32, 1.71, 39.19], [5.39, 1.72, 39.05], [6.87, 3.21, 39.31], [0.73, 3.2, 38.34], [3.9, 3.21, 38.38], [6.77, 3.2, 36.91], [3.78, 1.71, 36.77], [0.81, 1.71, 36.75], [2.3, 3.2, 36.2], [5.06, 3.2, 35.8], [8.5, 3.2, 35.81], [2.29, 3.21, 34.21], [8.27, 1.71, 34.2], [5.28, 1.71, 34.2], [6.78, 3.2, 33.66], [0.55, 3.19, 33.19], [4.05, 3.22, 33.19], [6.78, 3.19, 31.61], [3.79, 1.72, 31.61], [0.8, 1.7, 31.61], [2.3, 3.2, 31.04], [5.0, 3.2, 30.64], [8.55, 3.19, 30.64], [2.29, 3.19, 29.0], [8.28, 1.72, 29.01], [5.28, 1.72, 29.0], [6.78, 3.22, 28.57], [0.51, 3.25, 28.09], [4.08, 3.25, 28.09], [2.3, 0.21, 39.53], [8.32, 7.69, 39.19], [5.39, 7.69, 39.05], [6.87, 0.22, 39.31], [0.73, 0.22, 38.34], [3.9, 0.22, 38.38], [6.77, 0.21, 36.91], [3.78, 7.69, 36.77], [0.81, 7.69, 36.75], [2.3, 0.22, 36.2], [5.06, 0.22, 35.8], [8.5, 0.22, 35.81], [2.29, 0.22, 34.21], [8.27, 7.69, 34.2], [5.28, 7.69, 34.2], [6.78, 0.22, 33.66], [0.55, 0.2, 33.19], [4.05, 0.24, 33.19], [6.78, 0.22, 31.61], [3.79, 7.7, 31.62], [0.8, 7.68, 31.62], [2.3, 0.22, 31.03], [5.0, 0.23, 30.62], [8.55, 0.22, 30.62], [2.3, 0.22, 28.98], [8.29, 7.66, 29.04], [5.27, 7.66, 29.04], [6.78, 0.22, 28.52], [0.51, 0.19, 28.06], [4.08, 0.19, 28.05], [2.3, 6.19, 39.53], [8.32, 4.7, 39.19], [5.39, 4.7, 39.05], [6.87, 6.2, 39.31], [0.73, 6.19, 38.34], [3.9, 6.19, 38.38], [6.77, 6.19, 36.91], [3.78, 4.7, 36.77], [0.81, 4.7, 36.75], [2.3, 6.19, 36.2], [5.06, 6.19, 35.8], [8.5, 6.19, 35.81], [2.29, 6.19, 34.21], [8.27, 4.7, 34.2], [5.28, 4.7, 34.2], [6.78, 6.19, 33.66], [0.55, 6.18, 33.19], [4.05, 6.21, 33.19], [6.78, 6.2, 31.63], [3.78, 4.7, 31.63], [0.81, 4.69, 31.63], [2.3, 6.2, 31.05], [5.0, 6.21, 30.67], [8.55, 6.2, 30.67], [2.29, 6.2, 29.01], [8.28, 4.72, 29.08], [5.27, 4.72, 29.08], [6.78, 6.19, 28.62], [0.49, 6.17, 28.17], [4.1, 6.17, 28.17]], "largest_force_eV_per_A": 0.051}, "notes_on_the_results": {"warnings": ["Over the whole zone, and with spin–orbit coupling, HSE06 leaves SnTe next to no gap, so it has no band edges to line up.", "The Fermi level has reached r²SCAN's own valence band, whose carriers hold it back, so the barriers are less sure. The edges are read just behind the relaxed atoms.", "Alone, the slab of TaN has rearranged, moving an atom of Ta by 1.5 Å. Its bare levels are that slab's, and the work is measured against it.", "The joined cell is the search's own, and wasn't started again from the lower bare film, so it may not be the lowest. A lower one would have a higher work, and could have another line-up and dipole.", "The comparison with measurements had each search's own bare slabs and joined cell, so it doesn't test a work that is found this way."], "why_null": "Values of work_of_separation_J_per_m2, hse06_gap_eV, bare_ionisation_energy_eV, bare_electron_affinity_eV, electron_barrier_eV and hole_barrier_eV that aren't known to be sound are left out."}, "run_times": ["structure search with the learned potential PET-MAD and D3 (146 atoms): 217 s on 16 vCPUs (AMD EPYC).", "r²SCAN+rVV10 potentials and edges of a bulk crystal in our DFT code (2 atoms): 4 s on 16 vCPUs (AMD EPYC).", "HSE06 band edges of a bulk crystal in our DFT code (2 atoms): 4 s on 16 vCPUs (AMD EPYC).", "r²SCAN+rVV10 relaxation of a slab in our DFT code, 3 runs (56 to 146 atoms): 32 to 371 s each on 16 vCPUs (AMD EPYC).", "r²SCAN+rVV10 single point of a slab in our DFT code, 3 runs (56 to 146 atoms): 57 to 492 s each on 16 vCPUs (AMD EPYC).", "r²SCAN+rVV10 relaxation of the film that starts from the table's slab in our DFT code (90 atoms): 56 s on 16 vCPUs (Intel Xeon).", "r²SCAN+rVV10 single point of the film that starts from the table's slab in our DFT code (90 atoms): 113 s on 16 vCPUs (Intel Xeon).", "HSE06 band edges of SnTe, at listed points and over the zone, in our DFT code (2 atoms): 7 s on 16 vCPUs (AMD EPYC).", "HSE06 band edges of SnTe over the zone, without and with spin–orbit coupling, each started from r²SCAN, in our DFT code (2 atoms): 16 s on 16 vCPUs (Intel Xeon)."]}